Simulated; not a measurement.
{"reaction": "W(OH)3Cl3 + H2O → W(OH)4Cl2 + HCl", "what": "Protolysis in the gas: the OH of H2O takes the place of Cl on W, and that leaves with its H.", "about": "One reaction of two uncharged molecules in the gas. The first is a precursor for atomic layer or chemical vapour deposition, a fragment of one or the product of its earlier exchanges, and the other a co-reactant, etchant, by-product or radical that it may meet. Such reactions run where doses overlap, and are only analogues of those on a surface. The reaction was listed by rule, so the same pair may react faster in another way, and its molecules may never have been made. Each is taken as a monomer, though some, such as BH3 and many of Al's, dimerise. Formulas show which atoms are joined, and no multiple bonds.", "method": {"program": "PySCF 2.15.1, in Gaussian basis sets with density fitting. Elements beyond Kr have scalar-relativistic core potentials, and lighter ones no relativity.", "search": "The learned potential OrbMol-v2 searched each molecule's shapes, conformers and spins. It sought the path from random guesses with the bonds half made, and by drawing the free molecules together, and followed each saddle down on both sides. Isomers of one complex are taken to interconvert freely.", "structures": "The lowest few forms of each molecule and the lowest path's saddles were relaxed in ωB97X-D3(BJ), in def2-TZVP with def2-SVP on C and H. So were that path's intermediates, and the reactants' complex and the deepest one where the potential binds them by over 34 kJ/mol, in one whole spin. That functional also gave the harmonic vibrations (by finite differences), the dipoles, the Mayer bond orders and the Hirshfeld charges, whose free atoms are spherical, spin-restricted Hartree–Fock ones.", "energies": "Single points on those structures in def2-TZVPD, with no counterpoise correction. ωB97M-V is the main method, and each molecule has the spin that is lowest in it. Open shells are unrestricted, and so is a singlet saddle, pair's complex or molecule with a partly filled d shell, where ωB97X-D3(BJ) finds that lower. Those states were tested for stability only in that functional, from which the others start. The d⁰ molecules of Cr, Ru and Os were tested too, unless a doubt says otherwise, but are taken as open shells only where all four functionals prefer that by 8 kJ/mol or more, since exact exchange favours it. Other singlet molecules are restricted and untested. r²SCAN has no exact exchange, and usually puts barriers too low. Spin–orbit coupling is left out, but for the levels of free O, OH and halogen atoms, which are from separate first-order PBE0 runs in our DFT code.", "CCSD(T)": "On restricted Hartree–Fock orbitals with a frozen core, in def2-TZVPP, plus MP2's change on going to def2-QZVPP. It isn't extrapolated to a complete basis. Transition metals' outer s and p shells, and the d shells of Ga to Br and In to I, are correlated in these valence bases with no counterpoise correction, which overbinds their saddles and complexes (by up to 26 kJ/mol, or 39%, in a few tests in MP2).", "thermal_terms": "Ideal gases at 1 bar, of rigid rotors with unscaled harmonic vibrations, each in one conformer. The entropy of modes under about 100 cm⁻¹ is damped by Grimme's formula. All the methods share these terms.", "rates": "Transition-state theory from the free reactants over each saddle, with Eckart's tunnelling. That is in series with their meeting, as hard spheres 5 Å across, and with the products' parting, by detailed balance with such a meeting (or for a single product, with its falling apart at kT/h). They're forward rates, in the limit of high pressure, with any complex in a steady state. An error of 10 kJ/mol changes one eightfold at 300 °C. The shared entropies' error can be tenfold too, and isn't in the spread."}, "known_errors": ["Against measurements on small molecules, ωB97M-V missed three of our five marks. Its reaction enthalpies are off by 7 kJ/mol on average (8%) in 27 cases with no transition metal, which passed, and by 20 (24%) in 14 with one, which missed. Its 16 rates of abstraction are off threefold on average, which passed. Its 12 other rates are off twentyfold, and their changes between like cases by 106%, which missed. The worst are its only two of transition metals: Ti(NMe2)4 with NH3 is ten million times too slow, for no known reason, and Fe(CO)4 with H2, which changes spin, 20,000 times too fast. Its 20 activation energies are off by 7 kJ/mol (42%), which missed. In that order CCSD(T), which lacks that Ti case, is off by 6%, 16%, elevenfold, eightfold and 21%. Four more cases have no calculated rate. Nearly all the rates are of silanes and germanes, and none is of Mo, W, Ru, Rh or Ir, nor of an exchange between centres, a silylation, an addition to an oxo or a transfer of O.", "In 47 random cases with a rate, most of them small, a separate search from other random starts gave one over ten times higher in 1 (2%), by 300,000 times, and over ten times lower in 2.", "DFT refines only the potential's lowest saddle for a stage, unless that fails. "], "molecules": {"W(OH)3Cl3": {"spin": "singlet", "reacting_bonds": ["W–Cl 2.36 Å, order 0.97"], "charges_e": ["W +0.75"], "dipole_D": 0.56, "symmetry_number": 1}, "H2O": {"spin": "singlet", "reacting_bonds": ["H–O 0.96 Å, order 1.00"], "dipole_D": 2.05, "symmetry_number": 2}, "W(OH)4Cl2": {"spin": "singlet", "reacting_bonds": ["W–O 1.87 Å, order 1.22"], "charges_e": ["W +0.81"], "dipole_D": 2.27, "symmetry_number": 1}, "HCl": {"spin": "singlet", "reacting_bonds": ["H–Cl 1.28 Å, order 0.99"], "dipole_D": 1.26, "symmetry_number": 1}}, "reaction_enthalpy_at_298_K_kJ_mol": {"ωB97M-V": -9.9, "PW6B95-D3(BJ)": -0.6, "PBE0-D3(BJ)": 0.1, "r²SCAN-D4": -4.1, "CCSD(T)": -7.1, "range": "10.0 kJ/mol, of values near zero", "signs": "too near zero to tell"}, "of_which_zero_point_kJ_mol": -4.4, "reaction_entropy_at_298_K_J_mol_K": -3.1, "ωB97M-V_reaction_free_energy_at_1_bar_kJ_mol": {"100 °C": -8.8, "200 °C": -8.8, "300 °C": -8.8, "400 °C": -9.0}, "paths": [{"whole_spin": "singlet", "tries": 360, "path": "The lowest found. A lower one may exist.", "stages": [{"saddle_between": "the reactants' complex and the products' complex, by descents in DFT", "imaginary_mode_cm-1": "500i", "enthalpy_over_the_free_reactants_at_298_K_kJ_mol": {"ωB97M-V": 48.6, "PW6B95-D3(BJ)": 54.4, "PBE0-D3(BJ)": 50.1, "r²SCAN-D4": 38.6, "CCSD(T)": 51.0, "range": "15.8 kJ/mol, 33% of their mean size", "signs": "agree"}, "of_which_zero_point_kJ_mol": 1.4, "entropy_at_298_K_J_mol_K": -165.0, "parting": ["W–Cl 3.01 Å, order 0.35", "H–O 1.34 Å, order 0.27"], "forming": ["W–O 2.07 Å, order 0.72", "H–Cl 1.43 Å, order 0.67"], "charge_on_the_first_reactants_atoms_e": 0.01, "structure_Å": "W 0.00 0.00 0.00; Cl -0.92 1.06 -1.82; Cl -0.26 2.00 1.29; Cl -1.81 -2.21 -0.92; O 0.95 -1.16 -1.08; H 1.85 -0.92 -1.34; O 0.07 -1.10 1.48; H -0.71 -1.22 2.04; O 1.73 0.76 0.02; H 1.81 1.59 0.51; O -1.98 -0.04 0.61; H -2.26 -1.11 -0.14; H -2.47 0.78 0.42"}], "lowest_complexes_found": [{"what": "the reactants' complex", "enthalpy_over_the_free_reactants_at_298_K_kJ_mol": {"ωB97M-V": -51.4, "PW6B95-D3(BJ)": -46.9, "PBE0-D3(BJ)": -54.4, "r²SCAN-D4": -54.6, "range": "7.7 kJ/mol, 15% of their mean size", "signs": "agree"}, "entropy_at_298_K_J_mol_K": -137.3, "parting": ["W–Cl 2.42 Å, order 0.80", "H–O 0.98 Å, order 0.95"], "forming": ["W–O 3.88 Å, order 0.02", "H–Cl 2.31 Å, order 0.08"], "other_bonds_between_the_two": ["H–O 1.52 Å, order 0.23"], "charge_on_the_first_reactants_atoms_e": -0.13}]}], "rates": {"°C": [100, 200, 300, 400], "log10_rate_constant_cm3_per_molecule_and_s": {"ωB97M-V": [-21.8, -20.2, -19.2, -18.4], "PW6B95-D3(BJ)": [-22.6, -20.9, -19.7, -18.9], "PBE0-D3(BJ)": [-22.0, -20.4, -19.3, -18.5], "r²SCAN-D4": [-20.4, -19.1, -18.3, -17.6], "CCSD(T)": [-22.1, -20.5, -19.4, -18.6], "range": [2.2, 1.8, 1.4, 1.3]}, "ωB97M-V_log10_chance_per_collision": [-12.5, -11.0, -10.0, -9.3], "ωB97M-V_limited_at_300_°C_by": "a saddle", "ωB97M-V_tunnelling_factor_at_the_highest_saddle": [1.2, 1.1, 1.1, 1.1]}, "doubts": ["Some of these results are doubtful; see the notes after them."], "notes_on_the_results": {"doubts": ["DFT didn't confirm the potential's lowest saddle for a stage of the singlet path, so the one given is from its next, which was up to 39 kJ/mol higher."]}, "run_times": ["search over shapes, conformers and spins, with the learned potential OrbMol-v2, 4 runs (2 to 11 atoms): 10 to 67 s each on 4 vCPUs (AMD EPYC, Intel Xeon).", "ωB97X-D3(BJ) relaxations and vibrations, and single points in four functionals, in PySCF, 2 runs (10 to 11 atoms): 1,189 to 2,391 s each on 8 vCPUs (AMD EPYC).", "ωB97X-D3(BJ) relaxations and vibrations, and single points in four functionals, in PySCF, 2 runs (2 to 3 atoms): 8 to 18 s each on 4 vCPUs (AMD EPYC).", "search for a reaction's path, with the learned potential OrbMol-v2, 2 runs (13 atoms): 598 to 641 s each on 16 vCPUs (AMD EPYC).", "ωB97X-D3(BJ) saddle search and vibrations, and single points in four functionals, in PySCF (13 atoms): 10,186 s on 16 vCPUs (AMD EPYC).", "ωB97X-D3(BJ) relaxation of a complex, its vibrations, and single points in four functionals, in PySCF (13 atoms): 1,574 s on 16 vCPUs (Intel Xeon).", "CCSD(T) in a triple-zeta basis, and MP2 in that and a quadruple-zeta one, in PySCF (13 atoms): 2,905 s on 32 vCPUs (Intel Xeon).", "CCSD(T) in a triple-zeta basis, and MP2 in that and a quadruple-zeta one, in PySCF, 2 runs (10 to 11 atoms): 1,322 to 2,254 s each on 16 vCPUs (AMD EPYC).", "CCSD(T) in a triple-zeta basis, and MP2 in that and a quadruple-zeta one, in PySCF, 2 runs (2 to 3 atoms): 4 to 5 s each on 4 vCPUs (AMD EPYC)."]}